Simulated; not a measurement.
{"series": "added HBr, on bare rutile SnO₂(110)", "what_changes": "the coverage", "about": "These values are gathered from the members' own records, and the series may have further members that aren't given here. A pair of members is compared in the methods that have both. The methods disagree on it if two put it in opposite orders, each by more than any stated margin, and it's otherwise too close to tell if one is within that margin. Signs are counted likewise. A percentage is null where the mean size is within the margin. Agreement between methods doesn't show that they're right.", "quantities": [{"quantity": "the mean energy of HBr(g) → HBr(surface, split or whole), in eV", "methods_and_checks": ["r²SCAN+rVV10, on the lowest structures that a search on learned potentials and DFT's relaxations found. A mean or a change counts from the starting surface. RPBE, rev-vdW-DF2 and HSE06 are single points on the r²SCAN+rVV10 structures and lattice, and of those only rev-vdW-DF2 has dispersion. The cell keeps the untreated lattice, so a modified layer can be strained. Energies have no zero-point, thermal or spin–orbit terms, and none is a barrier. These values haven't been checked against measurements."], "members": [{"member": "0.8 per nm², or 1/6 for each (1×1) cell of the unreconstructed face", "note": "The added atoms lie on the surface, and break none of its back bonds. Still whole: 0 of the 1 HBr.", "r²SCAN+rVV10": -2.61, "RPBE": -1.64, "rev-vdW-DF2": -2.26, "HSE06": -2.28}, {"member": "1.6 per nm², or 1/3 for each (1×1) cell of the unreconstructed face", "note": "The added atoms lie on the surface, and break none of its back bonds. Still whole: 0 of the 2 HBr.", "r²SCAN+rVV10": -2.65, "RPBE": -1.66, "rev-vdW-DF2": -2.28, "HSE06": -2.32}, {"member": "2.3 per nm², or 1/2 for each (1×1) cell of the unreconstructed face", "note": "The added atoms lie on the surface, and break none of its back bonds. Still whole: 0 of the 3 HBr.", "r²SCAN+rVV10": -2.59, "RPBE": -1.62, "rev-vdW-DF2": -2.24, "HSE06": -2.26}, {"member": "3.1 per nm², or 2/3 for each (1×1) cell of the unreconstructed face", "note": "The added atoms lie on the surface, and break none of its back bonds. Still whole: 0 of the 4 HBr.", "r²SCAN+rVV10": -2.47, "RPBE": -1.47, "rev-vdW-DF2": -2.12, "HSE06": -2.12}, {"member": "4.7 per nm², or 1 for each (1×1) cell of the unreconstructed face", "note": "The added atoms lie on the surface, and break none of its back bonds. Still whole: 0 of the 6 HBr. Its own record lists a doubt.", "r²SCAN+rVV10": -2.16, "RPBE": -1.16, "rev-vdW-DF2": -1.88, "HSE06": -1.77}, {"member": "7.0 per nm², or 3/2 for each (1×1) cell of the unreconstructed face", "note": "Back bonds broken in the cell: 6. Added atoms that lie beneath a neighbour, other than H on N, O or a halogen: 0. Still whole: 0 of the 9 HBr. New bonds among the surface's own atoms: 3 Sn–O. Formed, and still on the surface: 3 H₂O (3 bonded to an atom of the surface). Its own record lists a doubt.", "r²SCAN+rVV10": -1.64, "RPBE": -0.75, "rev-vdW-DF2": -1.4, "HSE06": -1.29}], "agreement": {"margin": 0.03, "all methods": {"on_each_member's_sign": {"agree": 6, "disagree": 0}, "on_each_pair's_order": {"agree": 13, "disagree": 0, "too_close_to_tell": 2}}, "RPBE against r²SCAN+rVV10": {"on_each_member's_sign": {"agree": 6, "disagree": 0}, "on_each_pair's_order": {"agree": 13, "disagree": 0, "too_close_to_tell": 2}, "mean_difference": 0.97, "mean_absolute_difference_as_percent_of_the_mean_size": 41.2, "mean_absolute_difference_in_changes_between_members_as_percent_of_their_mean_size": 10.1}, "rev-vdW-DF2 against r²SCAN+rVV10": {"on_each_member's_sign": {"agree": 6, "disagree": 0}, "on_each_pair's_order": {"agree": 13, "disagree": 0, "too_close_to_tell": 2}, "mean_difference": 0.323, "mean_absolute_difference_as_percent_of_the_mean_size": 13.7, "mean_absolute_difference_in_changes_between_members_as_percent_of_their_mean_size": 13.2}, "HSE06 against r²SCAN+rVV10": {"on_each_member's_sign": {"agree": 6, "disagree": 0}, "on_each_pair's_order": {"agree": 14, "disagree": 0, "too_close_to_tell": 1}, "mean_difference": 0.347, "mean_absolute_difference_as_percent_of_the_mean_size": 14.7, "mean_absolute_difference_in_changes_between_members_as_percent_of_their_mean_size": 5.8}}}, {"quantity": "the rise of the vacuum level over the slab's inside, in eV", "methods_and_checks": [{"for": ["0.8 per nm², or 1/6 for each (1×1) cell of the unreconstructed face", "1.6 per nm², or 1/3 for each (1×1) cell of the unreconstructed face", "2.3 per nm², or 1/2 for each (1×1) cell of the unreconstructed face", "3.1 per nm², or 2/3 for each (1×1) cell of the unreconstructed face", "4.7 per nm², or 1 for each (1×1) cell of the unreconstructed face"], "about": "r²SCAN+rVV10, on the lowest structures that a search on learned potentials and DFT's relaxations found. A mean or a change counts from the starting surface. RPBE, rev-vdW-DF2 and HSE06 are single points on the r²SCAN+rVV10 structures and lattice, and of those only rev-vdW-DF2 has dispersion. The cell keeps the untreated lattice, so a modified layer can be strained. Energies have no zero-point, thermal or spin–orbit terms, and none is a barrier. These values haven't been checked against measurements."}, {"for": ["7.0 per nm², or 3/2 for each (1×1) cell of the unreconstructed face"], "about": "r²SCAN+rVV10, on the lowest structures that a search on learned potentials and DFT's relaxations found. A mean or a change counts from the starting surface. RPBE, rev-vdW-DF2 and HSE06 are single points on the r²SCAN+rVV10 structures and lattice, and of those only rev-vdW-DF2 has dispersion. The cell keeps the untreated lattice, so a modified layer can be strained. Energies have no zero-point, thermal or spin–orbit terms, and none is a barrier. These values haven't been checked against measurements. A rebuilt layer's shift of levels depends on the structure that its search ended in, which all the methods share. In 76 such layers a second search moved it by a mean 22% (0.24 eV) in r²SCAN+rVV10, and by up to 2 eV, with a change of sign. It moved 78 plain overlayers' shifts by a mean 4%, and seven of those by 0.05 to 0.5 eV."}], "members": [{"member": "0.8 per nm², or 1/6 for each (1×1) cell of the unreconstructed face", "r²SCAN+rVV10": -0.04, "RPBE": -0.02, "rev-vdW-DF2": -0.05, "HSE06": -0.06}, {"member": "1.6 per nm², or 1/3 for each (1×1) cell of the unreconstructed face", "r²SCAN+rVV10": -0.09, "RPBE": -0.04, "rev-vdW-DF2": -0.1, "HSE06": -0.12}, {"member": "2.3 per nm², or 1/2 for each (1×1) cell of the unreconstructed face", "r²SCAN+rVV10": -0.09, "RPBE": -0.02, "rev-vdW-DF2": -0.11, "HSE06": -0.11}, {"member": "3.1 per nm², or 2/3 for each (1×1) cell of the unreconstructed face", "r²SCAN+rVV10": -0.11, "RPBE": -0.03, "rev-vdW-DF2": -0.14, "HSE06": -0.14}, {"member": "4.7 per nm², or 1 for each (1×1) cell of the unreconstructed face", "note": "Its own record lists a doubt.", "r²SCAN+rVV10": -0.68, "RPBE": -0.68, "rev-vdW-DF2": -0.79, "HSE06": -0.09}, {"member": "7.0 per nm², or 3/2 for each (1×1) cell of the unreconstructed face", "note": "Its own record lists a doubt.", "r²SCAN+rVV10": 1.19, "RPBE": 1.01, "rev-vdW-DF2": 0.74, "HSE06": 1.28}], "agreement": {"margin": 0.03, "all methods": {"on_each_member's_sign": {"agree": 3, "disagree": 0, "too_close_to_tell": 3}, "on_each_pair's_order": {"agree": 5, "disagree": 1, "too_close_to_tell": 9}}, "RPBE against r²SCAN+rVV10": {"on_each_member's_sign": {"agree": 3, "disagree": 0, "too_close_to_tell": 3}, "on_each_pair's_order": {"agree": 9, "disagree": 0, "too_close_to_tell": 6}, "mean_difference": 0.00667, "mean_absolute_difference_as_percent_of_the_mean_size": 18.2, "mean_absolute_difference_in_changes_between_members_as_percent_of_their_mean_size": 16.1}, "rev-vdW-DF2 against r²SCAN+rVV10": {"on_each_member's_sign": {"agree": 6, "disagree": 0}, "on_each_pair's_order": {"agree": 12, "disagree": 0, "too_close_to_tell": 3}, "mean_difference": -0.105, "mean_absolute_difference_as_percent_of_the_mean_size": 28.6, "mean_absolute_difference_in_changes_between_members_as_percent_of_their_mean_size": 26.3}, "HSE06 against r²SCAN+rVV10": {"on_each_member's_sign": {"agree": 6, "disagree": 0}, "on_each_pair's_order": {"agree": 8, "disagree": 1, "too_close_to_tell": 6}, "mean_difference": 0.0967, "mean_absolute_difference_as_percent_of_the_mean_size": 35.5, "mean_absolute_difference_in_changes_between_members_as_percent_of_their_mean_size": 36.2}}}, {"quantity": "the energy to take off H₂O(g), in eV", "methods_and_checks": ["r²SCAN+rVV10. Each value is one local removal from the lowest structure that a search found, with ligands from within 5 Å. What stays behind was only relaxed, so a value is an upper bound, and can jump by several eV between members with the atom that was within reach and how well its hole heals. All the methods share those structures, so their agreement doesn't make such a jump a trend in etching. None has been checked against a measurement. RPBE, rev-vdW-DF2 and HSE06 are single points on the r²SCAN+rVV10 structures and lattice, and of those only rev-vdW-DF2 has dispersion. The cell keeps the untreated lattice, so a modified layer can be strained. Energies have no zero-point, thermal or spin–orbit terms, and none is a barrier."], "members": [{"member": "1.6 per nm², or 1/3 for each (1×1) cell of the unreconstructed face", "note": "Bonds cut: 3 Sn–O and 2 O–H. It had none of its 2 ligands, and took 2 from other atoms. With the rest in its lowest known form it would be 2.76 eV in r²SCAN+rVV10.", "r²SCAN+rVV10": 4.94, "RPBE": 3.84, "rev-vdW-DF2": 4.35, "HSE06": 4.64}, {"member": "2.3 per nm², or 1/2 for each (1×1) cell of the unreconstructed face", "note": "Bonds cut: 2 Sn–O and 2 O–H. It had none of its 2 ligands, and took 2 from other atoms.", "r²SCAN+rVV10": 3.82, "RPBE": 2.69, "rev-vdW-DF2": 3.34, "HSE06": 3.42}, {"member": "3.1 per nm², or 2/3 for each (1×1) cell of the unreconstructed face", "note": "Bonds cut: 2 Sn–O and 1 O–H. It had 1 of its 2 ligands, and took 1 from other atoms.", "r²SCAN+rVV10": 2.39, "RPBE": 1.44, "rev-vdW-DF2": 2.01, "HSE06": 2.06}, {"member": "4.7 per nm², or 1 for each (1×1) cell of the unreconstructed face", "note": "Bonds cut: 2 Sn–O and 1 O–H. It had 1 of its 2 ligands, and took 1 from other atoms. Its own record lists a doubt.", "r²SCAN+rVV10": 1.49, "RPBE": 0.73, "rev-vdW-DF2": 1.43, "HSE06": 1.05}, {"member": "7.0 per nm², or 3/2 for each (1×1) cell of the unreconstructed face", "note": "Bonds cut: 1 Sn–O. It had 2 of its 2 ligands already. Its own record lists a doubt.", "r²SCAN+rVV10": 0.63, "RPBE": 0.23, "rev-vdW-DF2": 0.55, "HSE06": 0.38}], "agreement": {"margin": 0.03, "all methods": {"on_each_member's_sign": {"agree": 5, "disagree": 0}, "on_each_pair's_order": {"agree": 10, "disagree": 0}}, "RPBE against r²SCAN+rVV10": {"on_each_member's_sign": {"agree": 5, "disagree": 0}, "on_each_pair's_order": {"agree": 10, "disagree": 0}, "mean_difference": -0.868, "mean_absolute_difference_as_percent_of_the_mean_size": 32.7, "mean_absolute_difference_in_changes_between_members_as_percent_of_their_mean_size": 16.4}, "rev-vdW-DF2 against r²SCAN+rVV10": {"on_each_member's_sign": {"agree": 5, "disagree": 0}, "on_each_pair's_order": {"agree": 10, "disagree": 0}, "mean_difference": -0.318, "mean_absolute_difference_as_percent_of_the_mean_size": 12.0, "mean_absolute_difference_in_changes_between_members_as_percent_of_their_mean_size": 13.3}, "HSE06 against r²SCAN+rVV10": {"on_each_member's_sign": {"agree": 5, "disagree": 0}, "on_each_pair's_order": {"agree": 10, "disagree": 0}, "mean_difference": -0.344, "mean_absolute_difference_as_percent_of_the_mean_size": 13.0, "mean_absolute_difference_in_changes_between_members_as_percent_of_their_mean_size": 4.4}}}, {"quantity": "the energy to take off SnBr₄(g), in eV", "methods_and_checks": ["r²SCAN+rVV10. Each value is one local removal from the lowest structure that a search found, with ligands from within 5 Å. What stays behind was only relaxed, so a value is an upper bound, and can jump by several eV between members with the atom that was within reach and how well its hole heals. All the methods share those structures, so their agreement doesn't make such a jump a trend in etching. None has been checked against a measurement. RPBE, rev-vdW-DF2 and HSE06 are single points on the r²SCAN+rVV10 structures and lattice, and of those only rev-vdW-DF2 has dispersion. The cell keeps the untreated lattice, so a modified layer can be strained. Energies have no zero-point, thermal or spin–orbit terms, and none is a barrier."], "members": [{"member": "3.1 per nm², or 2/3 for each (1×1) cell of the unreconstructed face", "note": "Bonds cut: 6 Sn–O and 4 Sn–Br. It had none of its 4 ligands, and took 4 from other atoms.", "r²SCAN+rVV10": 7.86, "RPBE": 3.51, "rev-vdW-DF2": 6.42, "HSE06": 6.08}, {"member": "4.7 per nm², or 1 for each (1×1) cell of the unreconstructed face", "note": "Bonds cut: 6 Sn–O and 4 Sn–Br. It had none of its 4 ligands, and took 4 from other atoms. Its own record lists a doubt.", "r²SCAN+rVV10": 5.62, "RPBE": 1.23, "rev-vdW-DF2": 4.59, "HSE06": 3.59}, {"member": "7.0 per nm², or 3/2 for each (1×1) cell of the unreconstructed face", "note": "Bonds cut: 5 Sn–O and 3 Sn–Br. It had 1 of its 4 ligands, but by the net change it left 1 of those behind, and took 4 from other atoms. Its own record lists a doubt.", "r²SCAN+rVV10": 3.44, "RPBE": -0.68, "rev-vdW-DF2": 2.42, "HSE06": 1.53}], "agreement": {"margin": 0.03, "all methods": {"on_each_member's_sign": {"agree": 2, "disagree": 1}, "on_each_pair's_order": {"agree": 3, "disagree": 0}}, "RPBE against r²SCAN+rVV10": {"on_each_member's_sign": {"agree": 2, "disagree": 1}, "on_each_pair's_order": {"agree": 3, "disagree": 0}, "mean_difference": -4.29, "mean_absolute_difference_as_percent_of_the_mean_size": 76.0, "mean_absolute_difference_in_changes_between_members_as_percent_of_their_mean_size": 6.1}, "rev-vdW-DF2 against r²SCAN+rVV10": {"on_each_member's_sign": {"agree": 3, "disagree": 0}, "on_each_pair's_order": {"agree": 3, "disagree": 0}, "mean_difference": -1.16, "mean_absolute_difference_as_percent_of_the_mean_size": 20.6, "mean_absolute_difference_in_changes_between_members_as_percent_of_their_mean_size": 9.5}, "HSE06 against r²SCAN+rVV10": {"on_each_member's_sign": {"agree": 3, "disagree": 0}, "on_each_pair's_order": {"agree": 3, "disagree": 0}, "mean_difference": -1.91, "mean_absolute_difference_as_percent_of_the_mean_size": 33.8, "mean_absolute_difference_in_changes_between_members_as_percent_of_their_mean_size": 5.7}}}]}